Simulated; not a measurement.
{"series": "Thermal ALD from NiCl2 and AlCl3 and then H2", "what_changes": "the film or its face", "about": "These values are gathered from the members' own records, and the series may have further members that aren't given here. A pair of members is compared in the methods that have both. The methods disagree on it if two put it in opposite orders, each by more than any stated margin, and it's otherwise too close to tell if one is within that margin. Signs are counted likewise. A percentage is null where the mean size is within the margin. Agreement between methods doesn't show that they're right.", "quantities": [{"quantity": "the lowest temperature at which the precursor by itself goes on depositing its metal, or a carbide, nitride, oxide or phosphide of it, in K", "methods_and_checks": ["Our own mean-field simulations of thermal ALD on one face of the film, every 25 °C from 50 to 650 °C, with rate constants from plane-wave DFT: rev-vdW-DF2's structures and vibrations, and each functional's single points. Doses are 10 Pa of the precursor for 2 s and 100 Pa of each co-reactant for 10 s. optB88-vdW is close kin to rev-vdW-DF2, and RPBE has no dispersion, which can give a molecule a false barrier to landing. The model has only the film's own surface and buries free carbon only where a quantity says so, so it can miss the decomposition that ends a real window. It assumes that by-products never return, so that an uphill cycle can run, that a dose of Si or B limits itself, and that just one layer of a compound film can react in a cycle, and mixes freely. It also assumes that H and a co-reactant's own species don't crowd the precursor's, though in DFT's layers they do. Many windows rest on that, so a note gives rev-vdW-DF2's value with shared crowding where it differs. Each cycle has its own list of steps, whose choice can change a carbon-bearing precursor's growth hundreds of times, and decide whether there is any. A full layer can jam, since a step's products need their whole size in it, which can give a false lack of growth. Growth can be very sensitive to those sizes: making one residue 7% smaller cut one cycle's a hundredfold, and giving fragments that differ only in H their own sizes, in place of one, moved some onsets by over 200 K, in several functionals alike. Growth counts as the film's where it's near its composition, the precursor doesn't go on depositing with its residues, and no one foreign solid stays favoured, with over one atom a nm² of its foreign elements on the face, through all the doses (in unlimited growth, the precursor's) of the last cycle, or of most of the last ones where they swing. One usually is after some dose, so a real film may be impure. Growth doesn't count as self-limited where a longer dose of the precursor, or of a co-reactant with Al or Zn, was found to raise the deposit steeply, to several layers. All four functionals put every checked deposition from a halide, a carbonyl or RuO4 too far uphill, by about half of its enthalpy's mean size, so a lack of growth, or etching, may be false even where they agree. This model missed our pass mark against published processes (70% of each outcome right, and temperatures within 50 K, better than guessing their median and 75% in order). So did an earlier version, whose cases guided its changes. It ran at its own doses, on flat faces, and is fitted to no case, but wasn't built blind to any. Growth counted, self-limited or not, at any temperature that the paper tried, unless one foreign solid stayed favoured. The figures are rev-vdW-DF2's. Its new cases are too few for a pass. Of 6 processes that grew the metal, it grew it in 3, but all of those are just old cases with one more dose. In 6 that grew an oxide or a nitride, it grew no metal, but nothing else either. For 7 precursors, its temperatures of decomposition were a mean 219 K from the published ones (42% of the absolute temperature; +162 K with its sign), or 120 K (23%; +40 K) if their carbon can become graphite, against 85 K for guessing their median. Many of the published ones are only upper bounds, and one is disputed. On the old cases, which are no test of the changes, it grew the metal in 19 of the 24 that did (RPBE in 4, and rev-vdW-DF2 in 2 if every adsorbate crowds every other), and wrongly in 3 of the 11 that didn't. It was off by 78 K (16%; +58 K) in 18 lowest reported temperatures of growth, against 47 K for guessing, and by 267 K (50%; +255 K) in 8 of decomposition, or 126 K (24%; +37 K) with graphite, against 86 K. Temperatures outside 50 to 650 °C count as those ends, and without graphite 9 of the 15 precursors didn't decompose below 650 °C. Most of the processes that grew the metal burn the ligands of Ru, Rh or Ir, and none confirms the model's growth from a chloride, or of a silicide or an aluminide. The model also missed our pass mark on published processes for Co, Cu, Ni, Pt, W and four nitrides, with no silicide or aluminide among them. They were listed beforehand, but the model was then changed after runs on closely related cycles, and a few weren't calculated. In rev-vdW-DF2 it grew the metal in 13 of 15 that did (7 if every adsorbate crowds every other, and 4 in RPBE), though two of those were only a Cu precursor's own decomposition. The count stayed at 13 until more of nitrogen's steps were added, which made it 14, but that came after these results had been seen, so the gain is no test. It grew the metal in just 2 of 12 more that had been set aside as poorer tests. It grew a conducting nitride in 2 of 10 that did, and only from 450 °C. Of 28 that gave an oxide, another nitride or nothing, it wrongly grew the conductor in 11 (4 with that crowding), and nothing in 14. With O₂ or O₃ as the only co-reactant, all 12 processes of Co, Cu, Ni and W really gave oxides, but it gave the metal in 7. It was off by a mean 122 K (23% of the absolute temperature; +89 K with its sign) in 11 lowest reported temperatures of growth, most of all on the nitrides, against 79 K for guessing their median. In 11 temperatures of decomposition, many only bounds and none on Cu or Ni, it was off by 264 K (51%; +264 K), or 135 K (26%; +84 K) with graphite, against 66 K. Those figures count as 650 °C the 2 that didn't grow below that, and the 7 that didn't decompose (1 with graphite)."], "members": [{"member": "NiAl(100)", "note": "For this halide the functionals may err downhill. rev-vdW-DF2's enthalpy of NiCl2(g) → Ni(s) + Cl2(g) at 25 °C is 0.29 eV, 63% under CCSD(T)'s 0.78 (which uses the metal's measured sublimation), and optB88-vdW's is near it. So their growth, above all by the precursor alone, may be false or begin too cold. Any metal from the precursor by itself grows at this compound face's rates, though it would soon cover the face, so such growth may be false. In rev-vdW-DF2 NiCl2's dose is over 10,000 times its vapour pressure at 50 to 275 °C, so it would probably just condense there. The model doesn't let it, so any growth there may be false.", "rev-vdW-DF2": 523.0, "r²SCAN+rVV10": 923.0, "optB88-vdW": 573.0, "RPBE": 898.0}, {"member": "NiAl(110)", "note": "For this halide the functionals may err downhill. rev-vdW-DF2's enthalpy of NiCl2(g) → Ni(s) + Cl2(g) at 25 °C is 0.29 eV, 63% under CCSD(T)'s 0.78 (which uses the metal's measured sublimation), and optB88-vdW's is near it. So their growth, above all by the precursor alone, may be false or begin too cold. Any metal from the precursor by itself grows at this compound face's rates, though it would soon cover the face, so such growth may be false. In rev-vdW-DF2 NiCl2's dose is over 10,000 times its vapour pressure at 50 to 275 °C, so it would probably just condense there. The model doesn't let it, so any growth there may be false.", "rev-vdW-DF2": 623.0, "r²SCAN+rVV10": 923.0, "optB88-vdW": 648.0, "RPBE": 923.0}, {"member": "Ni₂Al₃(10-11)", "note": "For this halide the functionals may err downhill. rev-vdW-DF2's enthalpy of NiCl2(g) → Ni(s) + Cl2(g) at 25 °C is 0.29 eV, 63% under CCSD(T)'s 0.78 (which uses the metal's measured sublimation), and optB88-vdW's is near it. So their growth, above all by the precursor alone, may be false or begin too cold. Any metal from the precursor by itself grows at this compound face's rates, though it would soon cover the face, so such growth may be false. In rev-vdW-DF2 NiCl2's dose is over 10,000 times its vapour pressure at 50 to 275 °C, so it would probably just condense there. The model doesn't let it, so any growth there may be false.", "rev-vdW-DF2": 473.0, "r²SCAN+rVV10": 923.0, "optB88-vdW": 573.0, "RPBE": 898.0}], "agreement": {"margin": 25.0, "all methods but RPBE": {"on_each_member's_sign": {"agree": 3, "disagree": 0}, "on_each_pair's_order": {"agree": 0, "disagree": 0, "too_close_to_tell": 3}}, "all methods": {"on_each_member's_sign": {"agree": 3, "disagree": 0}, "on_each_pair's_order": {"agree": 0, "disagree": 0, "too_close_to_tell": 3}}, "r²SCAN+rVV10 against rev-vdW-DF2": {"on_each_member's_sign": {"agree": 3, "disagree": 0}, "on_each_pair's_order": {"agree": 0, "disagree": 0, "too_close_to_tell": 3}, "mean_difference": 383.0, "mean_absolute_difference_as_percent_of_the_mean_size": 71.0, "mean_absolute_difference_in_changes_between_members_as_percent_of_their_mean_size": 100.0}, "optB88-vdW against rev-vdW-DF2": {"on_each_member's_sign": {"agree": 3, "disagree": 0}, "on_each_pair's_order": {"agree": 2, "disagree": 0, "too_close_to_tell": 1}, "mean_difference": 58.3, "mean_absolute_difference_as_percent_of_the_mean_size": 10.8, "mean_absolute_difference_in_changes_between_members_as_percent_of_their_mean_size": 50.0}, "RPBE against rev-vdW-DF2": {"on_each_member's_sign": {"agree": 3, "disagree": 0}, "on_each_pair's_order": {"agree": 0, "disagree": 0, "too_close_to_tell": 3}, "mean_difference": 367.0, "mean_absolute_difference_as_percent_of_the_mean_size": 67.9, "mean_absolute_difference_in_changes_between_members_as_percent_of_their_mean_size": 83.3}}}, {"quantity": "the width of the film's window of self-limited growth up to 400 °C, in K (25 for each temperature in it)", "methods_and_checks": ["Our own mean-field simulations of thermal ALD on one face of the film, every 25 °C from 50 to 650 °C, with rate constants from plane-wave DFT: rev-vdW-DF2's structures and vibrations, and each functional's single points. Doses are 10 Pa of the precursor for 2 s and 100 Pa of each co-reactant for 10 s. optB88-vdW is close kin to rev-vdW-DF2, and RPBE has no dispersion, which can give a molecule a false barrier to landing. The model has only the film's own surface and buries free carbon only where a quantity says so, so it can miss the decomposition that ends a real window. It assumes that by-products never return, so that an uphill cycle can run, that a dose of Si or B limits itself, and that just one layer of a compound film can react in a cycle, and mixes freely. It also assumes that H and a co-reactant's own species don't crowd the precursor's, though in DFT's layers they do. Many windows rest on that, so a note gives rev-vdW-DF2's value with shared crowding where it differs. Each cycle has its own list of steps, whose choice can change a carbon-bearing precursor's growth hundreds of times, and decide whether there is any. A full layer can jam, since a step's products need their whole size in it, which can give a false lack of growth. Growth can be very sensitive to those sizes: making one residue 7% smaller cut one cycle's a hundredfold, and giving fragments that differ only in H their own sizes, in place of one, moved some onsets by over 200 K, in several functionals alike. Growth counts as the film's where it's near its composition, the precursor doesn't go on depositing with its residues, and no one foreign solid stays favoured, with over one atom a nm² of its foreign elements on the face, through all the doses (in unlimited growth, the precursor's) of the last cycle, or of most of the last ones where they swing. One usually is after some dose, so a real film may be impure. Growth doesn't count as self-limited where a longer dose of the precursor, or of a co-reactant with Al or Zn, was found to raise the deposit steeply, to several layers. All four functionals put every checked deposition from a halide, a carbonyl or RuO4 too far uphill, by about half of its enthalpy's mean size, so a lack of growth, or etching, may be false even where they agree. This model missed our pass mark against published processes (70% of each outcome right, and temperatures within 50 K, better than guessing their median and 75% in order). So did an earlier version, whose cases guided its changes. It ran at its own doses, on flat faces, and is fitted to no case, but wasn't built blind to any. Growth counted, self-limited or not, at any temperature that the paper tried, unless one foreign solid stayed favoured. The figures are rev-vdW-DF2's. Its new cases are too few for a pass. Of 6 processes that grew the metal, it grew it in 3, but all of those are just old cases with one more dose. In 6 that grew an oxide or a nitride, it grew no metal, but nothing else either. For 7 precursors, its temperatures of decomposition were a mean 219 K from the published ones (42% of the absolute temperature; +162 K with its sign), or 120 K (23%; +40 K) if their carbon can become graphite, against 85 K for guessing their median. Many of the published ones are only upper bounds, and one is disputed. On the old cases, which are no test of the changes, it grew the metal in 19 of the 24 that did (RPBE in 4, and rev-vdW-DF2 in 2 if every adsorbate crowds every other), and wrongly in 3 of the 11 that didn't. It was off by 78 K (16%; +58 K) in 18 lowest reported temperatures of growth, against 47 K for guessing, and by 267 K (50%; +255 K) in 8 of decomposition, or 126 K (24%; +37 K) with graphite, against 86 K. Temperatures outside 50 to 650 °C count as those ends, and without graphite 9 of the 15 precursors didn't decompose below 650 °C. Most of the processes that grew the metal burn the ligands of Ru, Rh or Ir, and none confirms the model's growth from a chloride, or of a silicide or an aluminide. The model also missed our pass mark on published processes for Co, Cu, Ni, Pt, W and four nitrides, with no silicide or aluminide among them. They were listed beforehand, but the model was then changed after runs on closely related cycles, and a few weren't calculated. In rev-vdW-DF2 it grew the metal in 13 of 15 that did (7 if every adsorbate crowds every other, and 4 in RPBE), though two of those were only a Cu precursor's own decomposition. The count stayed at 13 until more of nitrogen's steps were added, which made it 14, but that came after these results had been seen, so the gain is no test. It grew the metal in just 2 of 12 more that had been set aside as poorer tests. It grew a conducting nitride in 2 of 10 that did, and only from 450 °C. Of 28 that gave an oxide, another nitride or nothing, it wrongly grew the conductor in 11 (4 with that crowding), and nothing in 14. With O₂ or O₃ as the only co-reactant, all 12 processes of Co, Cu, Ni and W really gave oxides, but it gave the metal in 7. It was off by a mean 122 K (23% of the absolute temperature; +89 K with its sign) in 11 lowest reported temperatures of growth, most of all on the nitrides, against 79 K for guessing their median. In 11 temperatures of decomposition, many only bounds and none on Cu or Ni, it was off by 264 K (51%; +264 K), or 135 K (26%; +84 K) with graphite, against 66 K. Those figures count as 650 °C the 2 that didn't grow below that, and the 7 that didn't decompose (1 with graphite)."], "members": [{"member": "NiAl(100)", "note": "For this halide the functionals may err downhill. rev-vdW-DF2's enthalpy of NiCl2(g) → Ni(s) + Cl2(g) at 25 °C is 0.29 eV, 63% under CCSD(T)'s 0.78 (which uses the metal's measured sublimation), and optB88-vdW's is near it. So their growth, above all by the precursor alone, may be false or begin too cold. Any metal from the precursor by itself grows at this compound face's rates, though it would soon cover the face, so such growth may be false. In rev-vdW-DF2 NiCl2's dose is over 10,000 times its vapour pressure at 50 to 275 °C, so it would probably just condense there. The model doesn't let it, so any growth there may be false. At 75 °C in rev-vdW-DF2; 75 °C in optB88-vdW the cycles don't settle, but swing, and their mean is given. Such swings need the model's uniform layer, and may not be real.", "rev-vdW-DF2": 0.0, "r²SCAN+rVV10": 0.0, "optB88-vdW": 0.0, "RPBE": 0.0}, {"member": "NiAl(110)", "note": "For this halide the functionals may err downhill. rev-vdW-DF2's enthalpy of NiCl2(g) → Ni(s) + Cl2(g) at 25 °C is 0.29 eV, 63% under CCSD(T)'s 0.78 (which uses the metal's measured sublimation), and optB88-vdW's is near it. So their growth, above all by the precursor alone, may be false or begin too cold. Any metal from the precursor by itself grows at this compound face's rates, though it would soon cover the face, so such growth may be false. In rev-vdW-DF2 NiCl2's dose is over 10,000 times its vapour pressure at 50 to 275 °C, so it would probably just condense there. The model doesn't let it, so any growth there may be false.", "rev-vdW-DF2": 0.0, "r²SCAN+rVV10": 0.0, "optB88-vdW": 0.0, "RPBE": 0.0}, {"member": "Ni₂Al₃(10-11)", "note": "For this halide the functionals may err downhill. rev-vdW-DF2's enthalpy of NiCl2(g) → Ni(s) + Cl2(g) at 25 °C is 0.29 eV, 63% under CCSD(T)'s 0.78 (which uses the metal's measured sublimation), and optB88-vdW's is near it. So their growth, above all by the precursor alone, may be false or begin too cold. Any metal from the precursor by itself grows at this compound face's rates, though it would soon cover the face, so such growth may be false. In rev-vdW-DF2 NiCl2's dose is over 10,000 times its vapour pressure at 50 to 275 °C, so it would probably just condense there. The model doesn't let it, so any growth there may be false.", "rev-vdW-DF2": 0.0, "r²SCAN+rVV10": 0.0, "optB88-vdW": 0.0, "RPBE": 0.0}], "agreement": {"margin": 25.0, "all methods but RPBE": {"on_each_member's_sign": {"agree": 0, "disagree": 0, "too_close_to_tell": 3}, "on_each_pair's_order": {"agree": 0, "disagree": 0, "too_close_to_tell": 3}}, "all methods": {"on_each_member's_sign": {"agree": 0, "disagree": 0, "too_close_to_tell": 3}, "on_each_pair's_order": {"agree": 0, "disagree": 0, "too_close_to_tell": 3}}, "r²SCAN+rVV10 against rev-vdW-DF2": {"on_each_member's_sign": {"agree": 0, "disagree": 0, "too_close_to_tell": 3}, "on_each_pair's_order": {"agree": 0, "disagree": 0, "too_close_to_tell": 3}, "mean_difference": 0.0, "mean_absolute_difference_as_percent_of_the_mean_size": null, "mean_absolute_difference_in_changes_between_members_as_percent_of_their_mean_size": null}, "optB88-vdW against rev-vdW-DF2": {"on_each_member's_sign": {"agree": 0, "disagree": 0, "too_close_to_tell": 3}, "on_each_pair's_order": {"agree": 0, "disagree": 0, "too_close_to_tell": 3}, "mean_difference": 0.0, "mean_absolute_difference_as_percent_of_the_mean_size": null, "mean_absolute_difference_in_changes_between_members_as_percent_of_their_mean_size": null}, "RPBE against rev-vdW-DF2": {"on_each_member's_sign": {"agree": 0, "disagree": 0, "too_close_to_tell": 3}, "on_each_pair's_order": {"agree": 0, "disagree": 0, "too_close_to_tell": 3}, "mean_difference": 0.0, "mean_absolute_difference_as_percent_of_the_mean_size": null, "mean_absolute_difference_in_changes_between_members_as_percent_of_their_mean_size": null}}}]}